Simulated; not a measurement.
{"property": "how strain changes a point defect's energies", "host": "zinc-blende GaAs", "formula": "GaAs", "defect": "an interstitial Ti", "symbol": "Ti_i", "method": "Plane-wave PAW DFT, in a supercell of 256 sites with one k-point away from Γ, Gaussian smearing of 0.01 eV and no symmetry, at 0 K and without vibrations, dispersion or spin–orbit coupling. Each charge starts from its own lowest site, structure and spin, which a search of many sites, rebonded shapes and random moves had found in r²SCAN and HSE06, without strain. HSE06 relaxed the atoms to 0.005 eV/Å without strain, and to 0.01 at each strain of the series. DD-r²SCAN and r²SCAN each moved the atoms again, without strain. Each method has its own lattice and elastic constants, and its cutoff's middle is 390 eV in HSE06, 450 eV in DD-r²SCAN and 450 eV in r²SCAN. DD-r²SCAN is a dielectric-dependent global hybrid on r²SCAN, whose 8.6% of exact exchange is the inverse of r²SCAN's optical permittivity. G₀W₀ gives only the slope of the host's gap, on r²SCAN's orbitals and lattice and among 6×6×6 k-points, and warned that its gap or screening isn't converged. Each relaxed cell was searched for lower electronic states, with an open shell's net spin held. A strained one starts from the unstrained structure and magnetic order, so another form may come lower under strain. Dipoles come from the stress less the perfect supercell's, averaged over the defect's own symmetry. Charged formation energies have Kumagai and Oba's correction, with r²SCAN's static permittivity and its slope in the strain. Their dipoles take the band edge's own slope, in place of the program's estimated offset.", "known_error": "Against measurements, and as a share of their mean size, HSE06 missed the volumes of 12 dopants in Si, Ge, GaAs and diamond by 20% on average, the pressure shifts of 16 levels in Si, Ge, GaAs and InP by 19%, and the traceless dipoles of 6 defects in Si and diamond by 26%, with every clear sign right. Most of those levels' shifts are largely the band's own. No other host was checked, and so no oxide or nitride.", "definitions": "Strain and stress are positive in tension. The conventional cell's a lies along x and its b in the plane of x and y, and tensors are listed as xx, yy, zz, yz, xz and xy. The elastic dipole is minus the formation energy's slope in the strain, with the atoms' chemical potentials fixed. The relaxation volume is that energy's slope in the pressure, where 1 Å³ is 6.24 meV/GPa. It's the crystal's change of volume at a fixed number of sites. An atom's listed neighbours are only its nearest, and may leave out bonds that are over about a tenth longer. A charged defect's values depend on where its electrons go, and have the Fermi level tied to the valence band's top unless they name the conduction band. Where a strain splits either edge, dipoles and slopes take its mean, while the series takes the highest valence state and the lowest conduction one. Under biaxial strain the crystal is a film on the named plane with a free face, and under uniaxial stress a bar along the named direction with free sides, both by linear elasticity. Slopes are for the printed orientation under each equivalent plane or direction. The series takes at each sign the one that lowers the energy most, as if the defect could turn. Each charge is oriented and turned by itself, so the difference of two charges' printed slopes needn't be a level's.", "notes": [], "host_crystal": {"space_group": "F-43m", "a_b_c_Å": {"HSE06": [5.684, 5.684, 5.684], "DD-r²SCAN": [5.658, 5.658, 5.658], "r²SCAN": [5.668, 5.668, 5.668]}, "volume_per_atom_Å3": {"HSE06": 22.95, "DD-r²SCAN": 22.64, "r²SCAN": 22.76}, "bulk_modulus_GPa": {"HSE06": 72, "DD-r²SCAN": 75, "r²SCAN": 72}, "elastic_constants_in_HSE06_GPa": {"C11": 117, "C12": 50, "C44": 60}, "band_gap_eV": {"HSE06": 1.28, "DD-r²SCAN": 1.4, "r²SCAN": 0.96}, "gap_under_pressure_meV_per_GPa": {"HSE06": 117.0, "DD-r²SCAN": 113.9, "r²SCAN": 110.7, "G₀W₀": 123.9}, "dipole_to_add_per_unit_charge_for_the_conduction_band_in_HSE06_eV": [8.4, 8.4, 8.4, 0.0, 0.0, 0.0]}, "states": [{"charge": 2, "net_spin_μB": 2, "structure_in_HSE06": {"point_group_within_0.04_Å": "3m", "in_words": "One Ti lies between the sites, with 4 Ga at 2.67 to 2.71 Å and 6 As at 2.80 to 2.88 Å. The largest moments, in μB, are 1.50 on Ti.", "nearest_atoms_Å": ["Ti 0.00 0.00 0.00", "Ga -1.56 -1.56 -1.50", "Ga 1.50 -1.57 1.56", "Ga -1.57 1.49 1.56", "Ga 1.57 1.56 -1.57", "As 0.00 2.80 0.00", "As 0.00 0.00 -2.81", "As 2.80 0.00 0.00", "As -0.01 -0.01 2.87", "As -0.01 -2.88 0.01", "As -2.87 -0.01 0.01"]}, "Bader_charges_and_volumes_in_HSE06": "Ti +1.24 e and 12.2 Å³; the perfect host's As -0.82 e and 29.4 Å³; the perfect host's Ga +0.82 e and 16.5 Å³", "elastic_dipole_eV": {"HSE06": [7.2, 7.2, 7.2, -0.3, -0.3, 0.3], "DD-r²SCAN": [7.5, 7.5, 7.5, -0.3, -0.3, 0.3], "r²SCAN": [7.4, 7.4, 7.4, -0.3, -0.3, 0.3]}, "relaxation_volume_Å3": {"HSE06": 15.9, "DD-r²SCAN": 16.1, "r²SCAN": 16.3}, "relaxation_volume_with_the_Fermi_level_at_the_conduction_band_Å3": {"HSE06": 53.4, "DD-r²SCAN": 52.6, "r²SCAN": 51.8}, "slopes_of_the_formation_energy": {"meV_per_%_of_biaxial_strain": {"(0 0 1), (0 1 0), (1 0 0)": {"HSE06": -82, "DD-r²SCAN": -86, "r²SCAN": -85}}, "meV_per_%_of_strain_under_uniaxial_stress": {"[1 1 0], [1 0 -1], [0 1 -1]": {"HSE06": -43, "DD-r²SCAN": -45, "r²SCAN": -45}, "[1 -1 0], [0 1 1], [1 0 1]": {"HSE06": -38, "DD-r²SCAN": -40, "r²SCAN": -38}}}}, {"charge": 1, "net_spin_μB": 3, "structure_in_HSE06": {"point_group_within_0.04_Å": "-43m", "in_words": "One Ti lies between the sites, with 4 Ga at 2.64 Å and 6 As at 2.86 Å. The largest moments, in μB, are 1.91 on Ti.", "nearest_atoms_Å": ["Ti 0.00 0.00 0.00", "Ga -1.52 -1.52 -1.52", "Ga 1.52 1.52 -1.52", "Ga -1.52 1.52 1.52", "Ga 1.52 -1.52 1.52", "As 0.00 0.00 -2.86", "As -2.86 0.00 0.00", "As 0.00 2.86 0.00", "As 0.00 -2.86 0.00", "As 2.86 0.00 0.00", "As 0.00 0.00 2.86"]}, "Bader_charges_and_volumes_in_HSE06": "Ti +1.03 e and 12.9 Å³", "elastic_dipole_eV": {"HSE06": [5.6, 5.6, 5.6, 0.0, 0.0, 0.0], "DD-r²SCAN": [6.2, 6.2, 6.2, 0.0, 0.0, 0.0], "r²SCAN": [6.1, 6.1, 6.1, 0.0, 0.0, 0.0]}, "relaxation_volume_Å3": {"HSE06": 12.5, "DD-r²SCAN": 13.3, "r²SCAN": 13.6}, "relaxation_volume_with_the_Fermi_level_at_the_conduction_band_Å3": {"HSE06": 31.3, "DD-r²SCAN": 31.5, "r²SCAN": 31.3}, "slopes_of_the_formation_energy": {"meV_per_%_of_biaxial_strain": {"(0 0 1), (0 1 0), (1 0 0)": {"HSE06": -65, "DD-r²SCAN": -71, "r²SCAN": -70}}, "meV_per_%_of_strain_under_uniaxial_stress": {"[1 1 0], [1 -1 0], [1 0 -1], [0 1 1], [0 1 -1], [1 0 1]": {"HSE06": -32, "DD-r²SCAN": -35, "r²SCAN": -35}}}}], "levels": [{"transition": "(+2/+1)", "above_the_valence_band_eV": {"HSE06": 0.59, "DD-r²SCAN": 0.49, "r²SCAN": 0.3}, "growth_of_its_distance_from_the_valence_band_meV_per_GPa": {"HSE06": -21, "DD-r²SCAN": -18, "r²SCAN": -17}, "growth_of_its_distance_from_the_conduction_band_meV_per_GPa": {"HSE06": 138, "DD-r²SCAN": 132, "r²SCAN": 128}}], "agreement_of_the_methods": "Each of the defect's volumes and slopes has 3 methods. Of the 11 that aren't close to zero, they agree on every sign, and their range is a median 5% of the largest size. They agree on the order of the charges' volumes.", "series_in_HSE06": {"hydrostatic_pressure": {"volume_change_%": [-1.5, 0.0, 1.5], "pressure_GPa": [1.12, 0.0, -1.04], "band_gap_eV": [1.413, 1.285, 1.158], "charge_+2": {"change_in_formation_energy_meV": [108, 0, -102], "the_same_at_the_conduction_band_meV": [364, 0, -355], "mean_distance_from_Ti_to_its_4_nearest_Ga_Å": [2.67, 2.681, 2.691]}, "charge_+1": {"change_in_formation_energy_meV": [86, 0, -81], "the_same_at_the_conduction_band_meV": [214, 0, -208], "mean_distance_from_Ti_to_its_4_nearest_Ga_Å": [2.627, 2.637, 2.647]}, "(+2/+1)_above_the_valence_band_eV": [0.572, 0.593, 0.614]}, "biaxial_strain_on_(0 0 1)_unless_another_is_named": {"strain_%": [-2.0, -1.0, 0.0, 1.0, 2.0], "stress_GPa": [-2.67, -1.29, 0.0, 1.2, 2.32], "volume_change_per_unit_strain": 1.15, "band_gap_eV": [1.392, 1.342, 1.285, 1.114, 0.947], "rise_of_the_valence_top_beyond_its_mean_slope_meV": [82, 39, 0, 72, 141], "what_spin–orbit_coupling_would_add_to_that_rise_meV": [1, 1, 0, -29, -48], "charge_+2": {"change_in_formation_energy_meV": [316, 156, 0, 60, 109], "the_same_at_the_conduction_band_meV": [531, 271, 0, -281, -566], "mean_distance_from_Ti_to_its_4_nearest_Ga_Å": [2.665, 2.673, 2.681, 2.689, 2.697]}, "charge_+1": {"change_in_formation_energy_meV": [219, 105, 0, 9, 19], "the_same_at_the_conduction_band_meV": [326, 163, 0, -161, -319], "mean_distance_from_Ti_to_its_4_nearest_Ga_Å": [2.622, 2.629, 2.637, 2.644, 2.652]}, "(+2/+1)_above_the_valence_band_eV": [0.496, 0.542, 0.593, 0.542, 0.503]}, "uniaxial_stress_along_[1 1 0]_unless_another_is_named": {"strain_%": [-1.0, 0.0, 1.0], "stress_GPa": [-1.25, 0.0, 1.19], "volume_change_per_unit_strain": 0.56, "band_gap_eV": [1.27, 1.285, 1.2], "rise_of_the_valence_top_beyond_its_mean_slope_meV": [59, 0, 34], "what_spin–orbit_coupling_would_add_to_that_rise_meV": [-24, 0, -7], "charge_+2": {"direction": ["[1 -1 0]", null, "[1 1 0]"], "change_in_formation_energy_meV": [155, 0, 25], "the_same_at_the_conduction_band_meV": [126, 0, -145], "mean_distance_from_Ti_to_its_4_nearest_Ga_Å": [2.677, 2.681, 2.685]}, "charge_+1": {"change_in_formation_energy_meV": [91, 0, 2], "the_same_at_the_conduction_band_meV": [76, 0, -82], "mean_distance_from_Ti_to_its_4_nearest_Ga_Å": [2.633, 2.637, 2.64]}, "(+2/+1)_above_the_valence_band_eV": [0.529, 0.593, 0.571]}}, "run_times": ["HSE06 relaxation and search for lower states of the perfect supercell, in the DFT code (256 atoms): 90 s on one H200.", "HSE06 relaxation and search for lower states, in the DFT code, 2 runs (257 atoms): 102 to 291 s each on one H100.", "HSE06 relaxations and searches for lower states under strain of the perfect supercell, in the DFT code, 4 runs (256 atoms): 169 to 311 s each on one H200.", "HSE06 relaxations and searches for lower states under strain, in the DFT code, 2 runs (257 atoms): 683 to 2,181 s each on one H100.", "DD-r²SCAN relaxation and search for lower states of the perfect supercell, in the DFT code (256 atoms): 122 s on one H200.", "DD-r²SCAN relaxation and search for lower states, in the DFT code, 2 runs (257 atoms): 130 to 302 s each on one H100.", "r²SCAN relaxation and search for lower states of the perfect supercell, in the DFT code (256 atoms): 281 s on 32 vCPUs (AMD EPYC).", "r²SCAN relaxation and search for lower states, in the DFT code, 2 runs (257 atoms): 482 to 1,840 s each on 32 vCPUs (Intel Xeon)."]}